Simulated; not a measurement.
{"title": "Ordered monolayers of R–PO(OH)₂ (R = 1H,1H,2H,2H-perfluorodecyl) on bare AlN(10-10)", "method": "Plane-wave PAW DFT in VASP 6.6.1, at 0 K with no vibrations. rev-vdW-DF2 relaxed the structures, and r²SCAN+rVV10, optB88-vdW and BEEF-vdW are single points on those. The three vdW-DFs use VASP's recommended PAW datasets at 500 eV, and r²SCAN+rVV10 harder ones at 600 eV. The single points have real-space projectors, a dipole correction and on a metal a finer mesh of k-points than the relaxations. Smearing is Gaussian, of 0.15 eV on a metal and otherwise 0.03, and energies are extrapolated to none. At each density, rigid molecules with extended chains were packed from random starts, the learned potential PET-MAD-S with D3 relaxed and varied the best of those, and DFT relaxed the lowest few. The free molecule is the lowest of up to four conformers, with its chain extended. A second search on the potential began from the lowest arrangements of the heads and their protons that it had found with ethyl tails.", "known_errors": "This kind of calculation missed our marks against measured monolayers, each of which was compared at its measured density, or else at the one with the lowest energy per molecule. For 33 layers the change of work function was off by 0.5 to 0.6 eV (69 to 87%, by the functional), mostly too negative, which is about as poor as guessing one value. Only 8 of those were measured from a clean face, and there rev-vdW-DF2 was off by 0.4 eV (56%). The tilts of 22 were off by 23° (109%), mostly too large. The thicknesses of 13 were off by 18%, and the densities of 18 by 19%, both mostly too small. The energies are unchecked. A second, harder search of 55 random layers found a packing over 0.1 eV lower for 3 of them, by up to 0.3 eV (16%). It moved their changes of work function, which depend strongly on the packing, by about 0.14 eV (12%) on average, and by up to 1.6 eV. Finer k-points moved 16 layers' energies by at most 0.02 eV (0.3% on average). The layer is a perfect crystal with at most three molecules in its cell, on a flat face. So small a cell can space the heads unevenly, which overstates a layer's crowding. A real layer has disordered chains, domains and pinholes, and may rebuild the face, as thiolates do on Cu, Ag and Au by binding adatoms. The search started from the stated form of the head, with acidic protons free to move, so another form may be lower. No barrier to forming the layer, or to its falling apart, was calculated. The energies leave out the entropy that a gas loses on binding, and any solvent, so they don't by themselves say which density forms. ", "face": {"name": "bare AlN(10-10)", "made": "The slab was cut from the bulk crystal, with 4 bilayers and a bare, relaxed back. The lowest 2 are held. It keeps the lattice constants of r²SCAN+rVV10, and was relaxed again in each layer's own cell."}, "molecule": {"formula": "C₁₀H₆F₁₇O₃P", "smiles": "OP(=O)(O)CCC(F)(F)C(F)(F)C(F)(F)C(F)(F)C(F)(F)C(F)(F)C(F)(F)C(F)(F)F", "R": "1H,1H,2H,2H-perfluorodecyl"}, "equation": "R–PO(OH)₂ → RPO₃H* + H*", "notation": "* marks what is on the face, and a negative energy is downhill from the clean face and the gas. The H* is on one of the face's anions. A tilt is from the face's normal, and the thickness runs from the clean face's highest atom to each molecule's highest, both other than H, and is averaged over the cell's molecules. The change of work function is that of the vacuum level over the face, against that under the slab. It leaves out band bending.", "layers": [{"molecules_per_nm²": 3.24, "area_per_molecule_Å²": 30.9, "molecules_in_the_cell": 1, "k_points": "3×3", "energy_of_the_equation_per_molecule_eV": {"rev-vdW-DF2": -7.26, "r²SCAN+rVV10": -7.82, "optB88-vdW": -7.95, "BEEF-vdW": -7.23}, "energy_per_area_in_rev-vdW-DF2_eV_per_nm²": -23.5, "change_of_work_function_eV": {"rev-vdW-DF2": 2.64, "r²SCAN+rVV10": 2.78, "optB88-vdW": 2.67, "BEEF-vdW": 2.86}, "tilt_of_each_tail_degrees": [39], "thickness_Å": 14.1, "gauche_bonds_within_the_cell's_tails": 0, "each_molecule's_bonds_to_the_face_Å": ["O–Al 1.75, O–Al 1.76"], "packings_relaxed_with_the_potential": 233, "DFT's_other_packings_above_it_eV_per_molecule": [0.04, 0.04], "notes_on_the_results": {"doubts": ["Protons moved as it relaxed. In each cell the molecules have given 2 to the face, where by the equation they give 1. The values are of the relaxed structure."]}}, {"molecules_per_nm²": 2.59, "area_per_molecule_Å²": 38.6, "molecules_in_the_cell": 2, "k_points": "2×2", "energy_of_the_equation_per_molecule_eV": {"rev-vdW-DF2": -6.99, "r²SCAN+rVV10": -7.52, "optB88-vdW": -7.63, "BEEF-vdW": -6.9}, "energy_per_area_in_rev-vdW-DF2_eV_per_nm²": -18.1, "change_of_work_function_eV": {"rev-vdW-DF2": 2.19, "r²SCAN+rVV10": 2.31, "optB88-vdW": 2.22, "BEEF-vdW": 2.36}, "tilt_of_each_tail_degrees": [51, 50], "thickness_Å": 12.3, "gauche_bonds_within_the_cell's_tails": 0, "each_molecule's_bonds_to_the_face_Å": ["O–Al 1.76, O–Al 1.77", "O–Al 1.76, O–Al 1.76"], "packings_relaxed_with_the_potential": 480, "DFT's_other_packings_above_it_eV_per_molecule": [0.0, 0.03], "notes_on_the_results": {"doubts": ["Protons moved as it relaxed. In each cell the molecules have given 4 to the face, where by the equation they give 2. The values are of the relaxed structure."]}}, {"molecules_per_nm²": 2.16, "area_per_molecule_Å²": 46.3, "molecules_in_the_cell": 1, "k_points": "2×4", "energy_of_the_equation_per_molecule_eV": {"rev-vdW-DF2": -7.17, "r²SCAN+rVV10": -7.79, "optB88-vdW": -7.8, "BEEF-vdW": -6.98}, "energy_per_area_in_rev-vdW-DF2_eV_per_nm²": -15.5, "change_of_work_function_eV": {"rev-vdW-DF2": 1.35, "r²SCAN+rVV10": 1.45, "optB88-vdW": 1.37, "BEEF-vdW": 1.5}, "tilt_of_each_tail_degrees": [60], "thickness_Å": 10.6, "gauche_bonds_within_the_cell's_tails": 0, "each_molecule's_bonds_to_the_face_Å": ["O–Al 1.76, O–Al 1.76"], "packings_relaxed_with_the_potential": 240, "DFT's_other_packings_above_it_eV_per_molecule": [0.05, 0.15], "notes_on_the_results": {"doubts": ["Protons moved as it relaxed. In each cell the molecules have given 2 to the face, where by the equation they give 1. The values are of the relaxed structure."]}}], "between_the_densities": {"molecules_per_nm²_with_the_lowest_energy_per_molecule": {"rev-vdW-DF2": 3.24, "r²SCAN+rVV10": 3.24, "optB88-vdW": 3.24, "BEEF-vdW": 3.24}, "one_density_is_within_0.05_eV_of_the_lowest_in_every_method": true, "energy_of_each_added_molecule_eV": {"from 2.16 to 2.59 per nm²": {"rev-vdW-DF2": -6.1, "r²SCAN+rVV10": -6.2, "optB88-vdW": -6.8, "BEEF-vdW": -6.5}, "from 2.59 to 3.24 per nm²": {"rev-vdW-DF2": -8.3, "r²SCAN+rVV10": -9.0, "optB88-vdW": -9.2, "BEEF-vdW": -8.5}}, "note": "An added molecule's energy is a small difference between two layers, which magnifies their errors several times."}, "structure_of_one_layer": {"molecules_per_nm²": 3.24, "cell_Å": [[-5.08, 2.924, 0.0], [-0.395, -5.849, 0.0], [0.0, 0.0, 42.0]], "atoms_Å": ["Al -4.17 -2.07 1.20 held", "N -4.99 -0.53 1.00 held", "Al -3.90 0.72 1.76 held", "N -4.79 2.39 1.84 held", "Al -2.75 -1.44 3.68 held", "N -3.64 0.22 3.64 held", "Al -2.94 -4.38 4.51 held", "N -3.83 -2.71 4.53 held", "Al -1.38 -0.72 6.34", "N -2.27 0.95 6.33", "Al -1.57 -3.64 7.22", "N -2.47 -1.96 7.26", "Al -5.10 2.95 9.02", "N -1.30 -4.16 9.00", "Al -0.22 -2.94 9.96", "N -1.08 -1.26 9.90", "Al -1.43 -0.61 1.20 held", "N -2.26 0.93 1.00 held", "Al -1.56 -3.67 1.76 held", "N -2.45 -2.00 1.84 held", "Al -0.40 -5.83 3.68 held", "N -1.29 -4.17 3.64 held", "Al -0.20 -2.92 4.51 held", "N -1.09 -1.24 4.53 held", "Al -4.11 -2.18 6.34", "N -5.00 -0.51 6.33", "Al -3.91 0.73 7.25", "N -4.80 2.41 7.24", "Al -2.75 -1.44 9.07", "N -3.64 0.22 9.09", "Al -2.92 -4.37 9.95", "N -3.83 -2.72 9.89", "O -7.56 -1.72 11.62", "P -6.18 -1.63 12.39", "O -5.28 -0.56 11.63", "O -5.51 -2.97 12.43", "C -6.59 -0.88 13.97", "C -7.90 -1.41 14.56", "C -8.24 -0.66 15.82", "F -8.42 0.69 15.54", "F -7.20 -0.74 16.72", "C -9.55 -1.16 16.52", "F -10.60 -0.88 15.68", "F -9.45 -2.52 16.65", "C -9.85 -0.54 17.93", "F -9.95 0.81 17.78", "F -8.80 -0.82 18.76", "C -11.16 -1.08 18.63", "F -12.22 -0.82 17.82", "F -11.03 -2.43 18.78", "C -11.44 -0.45 20.04", "F -10.37 -0.70 20.85", "F -11.57 0.90 19.89", "C -12.73 -0.99 20.75", "F -12.63 -2.34 20.89", "F -13.81 -0.71 19.96", "C -13.00 -0.38 22.17", "F -11.95 -0.68 22.99", "F -13.12 0.97 22.06", "C -14.30 -0.91 22.87", "F -15.40 -0.67 22.13", "F -14.22 -2.24 23.11", "F -14.42 -0.27 24.06", "H -4.06 -2.52 10.89", "H -6.65 0.21 13.79", "H -5.74 -1.05 14.65", "H -7.82 -2.48 14.80", "H -8.73 -1.28 13.85", "H -1.11 -0.95 10.90"]}, "run_times": ["rev-vdW-DF2 relaxation of a molecule in VASP, with the learned potential PET-MAD-S choosing the steps, 3 runs (37 atoms): 749 to 2,086 s each on 32 vCPUs (AMD EPYC).", "single points of a molecule in VASP, in rev-vdW-DF2, optB88-vdW, BEEF-vdW (37 atoms): 1,159 s on 32 vCPUs (AMD EPYC).", "single points of a molecule in VASP, in r²SCAN+rVV10 (37 atoms): 684 s on 32 vCPUs (AMD EPYC).", "search over packings with the learned potential PET-MAD-S and D3, 20 runs (45 to 85 atoms): 270 to 547 s each on 16 vCPUs (AMD EPYC, Intel Xeon).", "rev-vdW-DF2 relaxation in VASP, with the learned potential PET-MAD-S choosing the steps, 12 runs (69 to 154 atoms): 350 to 2,213 s each on 32 vCPUs (AMD EPYC, Intel Xeon).", "rev-vdW-DF2 relaxation in VASP, with the learned potential PET-MAD-S choosing the steps, 5 runs (32 to 48 atoms): 236 to 727 s each on 16 vCPUs (AMD EPYC).", "single points in VASP, in rev-vdW-DF2, optB88-vdW, BEEF-vdW, 4 runs (69 to 154 atoms): 347 to 1,238 s each on 32 vCPUs (AMD EPYC, Intel Xeon).", "single points in VASP, in r²SCAN+rVV10, 6 runs (32 to 154 atoms): 361 to 2,216 s each on 32 vCPUs (AMD EPYC, Intel Xeon).", "single points in VASP, in rev-vdW-DF2, with spin, 3 runs (69 to 154 atoms): 261 to 1,540 s each on 32 vCPUs (AMD EPYC).", "single points in VASP, in rev-vdW-DF2, optB88-vdW, BEEF-vdW, 2 runs (32 to 48 atoms): 265 to 674 s each on 16 vCPUs (AMD EPYC).", "search over packings with the learned potential PET-MAD-S and D3, 10 runs (106 to 154 atoms): 721 to 1,469 s each on 32 vCPUs (AMD EPYC, Intel Xeon)."]}